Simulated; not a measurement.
{"material": "R-3m NaErS₂(10-14) on F-43m VFeSb(110)", "family": "junctions of semiconductors and insulators", "design": {"substrate": "VFeSb", "film": "NaErS2", "fit": 1}, "method": "One abrupt interface between two stoichiometric slabs in vacuum, at 0 K, with the film strained to the substrate. Each crystal was relaxed beforehand in r²SCAN+rVV10 in VASP. The learned potential PET-MAD ranked its faces and endings, and with D3 chose the arrangement, and but for a ferromagnet set the film's thinning and inner displacements and each slab's far face, which DFT holds as they are. r²SCAN+rVV10 in our DFT code (PAW, 480 eV, dipole correction) relaxed up to 6 Å on each side of the interface, and the same atoms of each slab alone, for up to three pairs of endings. The values are those of the pair with the highest work of separation less what its two cuts cost in the potential. Band edges are those of the unstrained bulk crystals in HSE06, plus any spin–orbit shift from r²SCAN in VASP, lined up by the atoms' potentials in each slab's middle, and followed to the interface along any field there.", "check_against_measurements": {"summary": "The valence offsets were compared with published measurements on 103 pairs, whatever face was measured, and the conduction offsets on 40, many of them derived from measured gaps. They were 0.91 and 0.93 eV off (root mean square). Half of the valence offsets were within 0.38 eV, but 19 missed by over 1 eV, and the worst by 3.9 eV. Sorted afterwards, those with a face that is said to be made neutral by a partly filled plane, or with a warning of a field, did no better than predicting no change, and those with a gap of over 6 eV were about 1.2 eV off. The work and the dipole are unchecked. About a fifth of the library was added after this comparison: most of its magnets, ordered alloys and semimetals, every crystal of over 24 atoms, and those with Pr, Nd or a noble gas.", "properties": {"valence offset": {"bar": "missed, with a mean error in a change of 0.92 eV, against a bar of 0.35 and 1.76 for predicting no change", "least_change_taken_as_resolved": "0.95 eV"}, "conduction offset": {"bar": "missed, with a mean error in a change of 0.70 eV, against a bar of 0.35 and 1.42 for predicting no change", "least_change_taken_as_resolved": "0.95 eV"}}}, "known_limit": "Where our DFT code holds a lanthanide's 4f shell in the core, it uses pslibrary's PAW files with an added f projector. That projector was set by agreement with VASP, so a repeat in VASP isn't wholly independent. Our DFT code often warns that a k-mesh, which is shifted off Γ, lacks the crystal's symmetry. For 107 bulk crystals with that warning, the HSE06 gaps were within 0.1 eV of VASP's. Its effect on the slabs is untested.", "warnings": ["The 4f electrons of Er are held in the core, as for a trivalent atom.", "Nothing tests whether the two crystals would react, or whether this interface could be grown. Other faces, endings or oxygen contents can give very different values."], "caution": "Some of these results are doubtful; see the notes after them.", "substrate": {"formula": "VFeSb", "space_group": "F-43m", "lattice_lengths_A": [5.738, 5.738, 5.738], "face": "(110)", "cells_in_the_ending": 1, "outer_planes_before_relaxing": "VFeSb, VFeSb at 2.0 Å", "hse06_gap_eV": 1.44, "spin_orbit_coupling_included": true, "bare_ionisation_energy_eV": 4.92, "bare_electron_affinity_eV": 3.47}, "film": {"formula": "NaErS2", "space_group": "R-3m", "lattice_lengths_A": [3.914, 3.914, 19.637], "face": "(10-14)", "cells_in_the_ending": 1, "outer_planes_before_relaxing": "NaErS₂, NaErS₂ at 2.9 Å", "hse06_gap_eV": 3.14, "spin_orbit_coupling_included": true, "bare_ionisation_energy_eV": 5.77, "bare_electron_affinity_eV": 2.64}, "fit": "3 cells of NaErS₂(10-14) on 4 of VFeSb(110), with [20-2-1] along [1-10], in 93.1 Å² and 216 atoms; the film is strained by +2.0% and −2.3% in the plane and +0.2% along its normal", "values": {"valence_offset_eV": -1.77, "conduction_offset_eV": -0.08, "work_of_separation_J_per_m2": 0.86, "shortest_distance_across_A": 2.37, "interface_dipole_eV": -0.92, "alignment": "between types I and II, as the two conduction edges are nearly level"}, "standard_errors": {}, "definitions": {"valence_offset_eV": "The film's valence edge less the substrate's.", "conduction_offset_eV": "The film's conduction edge less the substrate's.", "work_of_separation_J_per_m2": "The energy to part the interface into two relaxed slabs, with the film still strained.", "shortest_distance_across_A": "The shortest distance between an atom of the substrate and one of the film.", "interface_dipole_eV": "How far joining raises the film's levels against the substrate's, from where a common vacuum level puts them."}, "search": ["the learned potential PET-MAD, with D3's dispersion, relaxed 32 placings, and has a work of separation of 1.06 J/m² for this one", "VFeSb ends, before relaxing and in one cell of its face, in VFeSb, VFeSb at 2.0 Å", "NaErS₂ ends, before relaxing and in one cell of its face, in NaErS₂, NaErS₂ at 2.9 Å", "the potential has no spin, and was given Y in place of Er"], "other_endings": [], "bonding": "shortest distance across 2.37 Å (S–Fe, the film's atom first); contacts within 1.17 times their covalent radii and 0.7 Å of both atoms' shortest: S–Fe 2.1 per nm² at 2.37–2.48 Å, S–V 4.3 per nm² at 2.44–2.95 Å, Er–Fe 2.1 per nm² at 2.89–3.09 Å, Er–Sb 4.3 per nm² at 3.05–3.51 Å, Na–Sb 3.2 per nm² at 3.11–3.50 Å, Er–V 1.1 per nm² at 3.11 Å, Na–Fe 1.1 per nm² at 3.13 Å, Na–V 1.1 per nm² at 3.33 Å", "structure": {"cell_A": [[8.115, 0.0, 0.0], [0.0, 11.477, 0.0], [0.0, 0.0, 53.76]], "symbols": "V Fe Sb V Fe Sb V Fe Sb V Fe Sb V Fe Sb V Fe Sb V Fe Sb V Fe Sb V Fe Sb V Fe Sb V Fe Sb V Fe Sb V Fe Sb V Fe Sb V Fe Sb V Fe Sb V Fe Sb V Fe Sb V Fe Sb V Fe Sb V Fe Sb V Fe Sb V Fe Sb V Fe Sb V Fe Sb V Fe Sb V Fe Sb V Fe Sb V Fe Sb V Fe Sb V Fe Sb V Fe Sb V Fe Sb V Fe Sb V Fe Sb V Fe Sb V Fe Sb V Fe Sb V Fe Sb V Fe Sb V Fe Sb V Fe Sb V Fe Sb V Fe Sb S Na Er S S Na Er S S Na Er S S Na Er S S Na Er S S Na Er S S Na Er S S Na Er S S Na Er S S Na Er S S Na Er S S Na Er S S Na Er S S Na Er S S Na Er S S Na Er S S Na Er S S Na Er S S Na Er S S Na Er S S Na Er S", "substrate_atoms": 132, "positions_from_the_learned_potential_A": [[8.11, 11.33, 7.18], [2.03, 4.2, 7.18], [8.11, 2.68, 6.75], [2.03, 2.85, 8.88], [8.11, 1.35, 8.96], [2.03, 11.45, 9.09], [0.0, 11.43, 11.08], [2.03, 4.27, 11.09], [8.11, 2.83, 10.98], [2.03, 2.87, 13.06], [0.0, 1.43, 13.06], [2.03, 0.0, 13.06], [0.0, 0.0, 15.08], [2.03, 4.3, 15.08], [0.0, 2.87, 15.08], [2.03, 2.87, 17.11], [0.0, 1.43, 17.11], [2.03, 0.0, 17.11], [0.0, 0.0, 19.14], [2.03, 4.3, 19.14], [0.0, 2.87, 19.14], [2.03, 2.87, 21.17], [0.0, 1.43, 21.17], [2.03, 0.0, 21.17], [0.01, 11.45, 23.18], [2.01, 4.29, 23.19], [8.1, 2.87, 23.17], [1.98, 2.86, 25.2], [0.04, 1.42, 25.15], [2.04, 11.47, 25.16], [0.2, 11.27, 27.39], [1.96, 4.33, 27.33], [8.07, 2.68, 27.24], [8.11, 5.59, 7.18], [2.03, 9.94, 7.18], [8.11, 8.42, 6.75], [2.03, 8.59, 8.88], [8.11, 7.09, 8.96], [2.03, 5.71, 9.09], [0.0, 5.7, 11.08], [2.03, 10.01, 11.09], [8.11, 8.56, 10.98], [2.03, 8.61, 13.06], [0.0, 7.17, 13.06], [2.03, 5.74, 13.06], [0.0, 5.74, 15.08], [2.03, 10.04, 15.08], [0.0, 8.61, 15.08], [2.03, 8.61, 17.11], [0.0, 7.17, 17.11], [2.03, 5.74, 17.11], [0.0, 5.74, 19.14], [2.03, 10.04, 19.14], [0.0, 8.61, 19.14], [2.03, 8.61, 21.17], [0.0, 7.17, 21.17], [2.03, 5.74, 21.17], [8.11, 5.74, 23.2], [2.02, 10.0, 23.16], [8.11, 8.58, 23.23], [2.05, 8.57, 25.25], [8.11, 7.11, 25.23], [2.0, 5.7, 25.24], [8.08, 5.55, 27.21], [2.09, 10.07, 27.15], [0.04, 8.44, 27.38], [4.06, 11.33, 7.18], [6.09, 4.2, 7.18], [4.06, 2.68, 6.75], [6.09, 2.85, 8.88], [4.06, 1.35, 8.96], [6.08, 11.45, 9.09], [4.06, 11.43, 11.08], [6.08, 4.27, 11.09], [4.06, 2.83, 10.98], [6.09, 2.87, 13.06], [4.06, 1.43, 13.06], [6.09, 0.0, 13.06], [4.06, 0.0, 15.08], [6.09, 4.3, 15.08], [4.06, 2.87, 15.08], [6.09, 2.87, 17.11], [4.06, 1.43, 17.11], [6.09, 0.0, 17.11], [4.06, 0.0, 19.14], [6.09, 4.3, 19.14], [4.06, 2.87, 19.14], [6.09, 2.87, 21.17], [4.06, 1.43, 21.17], [6.09, 0.0, 21.17], [4.09, 11.46, 23.19], [6.08, 4.3, 23.18], [4.05, 2.87, 23.18], [6.1, 2.85, 25.2], [4.09, 1.36, 25.11], [6.15, 11.46, 25.24], [4.08, 11.27, 27.24], [6.05, 4.29, 27.25], [4.0, 2.76, 27.1], [4.06, 5.59, 7.18], [6.09, 9.94, 7.18], [4.06, 8.42, 6.75], [6.09, 8.59, 8.88], [4.06, 7.09, 8.96], [6.08, 5.71, 9.09], [4.06, 5.7, 11.08], [6.08, 10.01, 11.09], [4.06, 8.56, 10.98], [6.09, 8.61, 13.06], [4.06, 7.17, 13.06], [6.09, 5.74, 13.06], [4.06, 5.74, 15.08], [6.09, 10.04, 15.08], [4.06, 8.61, 15.08], [6.09, 8.61, 17.11], [4.06, 7.17, 17.11], [6.09, 5.74, 17.11], [4.06, 5.74, 19.14], [6.09, 10.04, 19.14], [4.06, 8.61, 19.14], [6.09, 8.61, 21.17], [4.06, 7.17, 21.17], [6.09, 5.74, 21.17], [4.05, 5.74, 23.2], [6.1, 10.04, 23.18], [4.07, 8.6, 23.22], [6.09, 8.6, 25.31], [4.02, 7.11, 25.21], [6.07, 5.71, 25.22], [4.04, 5.58, 27.15], [6.11, 9.91, 27.09], [4.04, 8.4, 27.4], [5.14, 0.61, 47.01], [3.02, 10.18, 46.88], [6.95, 10.18, 46.72], [0.79, 0.61, 46.81], [7.1, 10.18, 44.07], [4.96, 0.61, 44.07], [0.94, 0.61, 44.07], [2.86, 10.18, 43.98], [0.97, 0.64, 41.31], [6.96, 10.17, 41.22], [2.91, 10.16, 41.22], [4.84, 0.57, 41.14], [2.94, 10.2, 38.51], [0.81, 0.6, 38.43], [4.87, 0.6, 38.43], [6.8, 10.13, 38.34], [4.9, 0.64, 35.72], [2.78, 10.17, 35.63], [6.84, 10.16, 35.63], [0.65, 0.57, 35.55], [6.88, 10.16, 32.91], [4.72, 0.57, 32.75], [0.65, 0.58, 32.76], [2.59, 10.24, 32.78], [0.51, 0.42, 29.89], [6.6, 10.09, 30.1], [2.6, 10.05, 29.99], [4.42, 0.51, 29.57], [5.14, 4.44, 47.01], [3.02, 2.53, 46.88], [6.95, 2.52, 46.72], [0.79, 4.44, 46.81], [7.1, 2.53, 44.07], [4.96, 4.44, 44.07], [0.94, 4.44, 44.07], [2.86, 2.53, 43.98], [0.97, 4.46, 41.31], [6.96, 2.52, 41.22], [2.91, 2.51, 41.22], [4.84, 4.4, 41.14], [2.94, 2.55, 38.51], [0.81, 4.43, 38.43], [4.87, 4.43, 38.43], [6.8, 2.48, 38.34], [4.9, 4.46, 35.72], [2.78, 2.52, 35.63], [6.84, 2.51, 35.63], [0.65, 4.4, 35.55], [6.85, 2.53, 32.79], [4.77, 4.41, 32.85], [0.7, 4.43, 32.82], [2.57, 2.53, 32.34], [0.96, 4.74, 29.47], [6.47, 2.44, 29.88], [2.36, 2.37, 29.6], [5.02, 4.83, 29.3], [5.14, 8.26, 47.01], [3.02, 6.35, 46.88], [6.95, 6.35, 46.72], [0.79, 8.26, 46.81], [7.1, 6.35, 44.07], [4.96, 8.26, 44.07], [0.94, 8.26, 44.07], [2.86, 6.35, 43.98], [0.97, 8.29, 41.31], [6.96, 6.34, 41.22], [2.91, 6.34, 41.22], [4.84, 8.22, 41.14], [2.94, 6.38, 38.51], [0.81, 8.25, 38.43], [4.87, 8.25, 38.43], [6.8, 6.31, 38.34], [4.9, 8.29, 35.72], [2.78, 6.34, 35.63], [6.84, 6.34, 35.63], [0.65, 8.22, 35.55], [6.91, 6.3, 32.88], [4.71, 8.26, 33.03], [0.75, 8.24, 32.89], [2.67, 6.23, 32.78], [0.85, 8.13, 30.3], [6.75, 6.67, 30.07], [2.97, 6.42, 30.06], [4.63, 8.39, 30.44]], "relaxed_positions_A": [[8.11, 11.33, 7.18], [2.03, 4.2, 7.18], [8.11, 2.68, 6.75], [2.03, 2.85, 8.88], [8.11, 1.35, 8.96], [2.03, 11.45, 9.09], [0.0, 11.43, 11.08], [2.03, 4.27, 11.09], [8.11, 2.83, 10.98], [2.03, 2.87, 13.06], [0.0, 1.43, 13.06], [2.03, 0.0, 13.06], [0.0, 0.0, 15.08], [2.03, 4.3, 15.08], [0.0, 2.87, 15.08], [2.03, 2.87, 17.11], [0.0, 1.43, 17.11], [2.03, 0.0, 17.11], [0.0, 0.0, 19.14], [2.03, 4.3, 19.14], [0.0, 2.87, 19.14], [2.03, 2.87, 21.17], [0.0, 1.43, 21.17], [2.03, 0.0, 21.17], [-0.01, 11.46, 23.18], [2.01, 4.29, 23.21], [8.09, 2.88, 23.17], [1.96, 2.87, 25.19], [0.05, 1.48, 25.19], [2.03, 11.5, 25.15], [0.23, 11.37, 27.39], [1.95, 4.47, 27.44], [8.08, 2.84, 27.24], [8.11, 5.59, 7.18], [2.03, 9.94, 7.18], [8.11, 8.42, 6.75], [2.03, 8.59, 8.88], [8.11, 7.09, 8.96], [2.03, 5.71, 9.09], [0.0, 5.7, 11.08], [2.03, 10.01, 11.09], [8.11, 8.56, 10.98], [2.03, 8.61, 13.06], [0.0, 7.17, 13.06], [2.03, 5.74, 13.06], [0.0, 5.74, 15.08], [2.03, 10.04, 15.08], [0.0, 8.61, 15.08], [2.03, 8.61, 17.11], [0.0, 7.17, 17.11], [2.03, 5.74, 17.11], [0.0, 5.74, 19.14], [2.03, 10.04, 19.14], [0.0, 8.61, 19.14], [2.03, 8.61, 21.17], [0.0, 7.17, 21.17], [2.03, 5.74, 21.17], [8.1, 5.74, 23.21], [2.02, 10.02, 23.18], [8.09, 8.59, 23.23], [2.03, 8.59, 25.25], [8.12, 7.11, 25.27], [2.02, 5.71, 25.24], [8.12, 5.74, 27.18], [2.06, 10.13, 27.15], [0.03, 8.52, 27.37], [4.06, 11.33, 7.18], [6.09, 4.2, 7.18], [4.06, 2.68, 6.75], [6.09, 2.85, 8.88], [4.06, 1.35, 8.96], [6.08, 11.45, 9.09], [4.06, 11.43, 11.08], [6.08, 4.27, 11.09], [4.06, 2.83, 10.98], [6.09, 2.87, 13.06], [4.06, 1.43, 13.06], [6.09, 0.0, 13.06], [4.06, 0.0, 15.08], [6.09, 4.3, 15.08], [4.06, 2.87, 15.08], [6.09, 2.87, 17.11], [4.06, 1.43, 17.11], [6.09, 0.0, 17.11], [4.06, 0.0, 19.14], [6.09, 4.3, 19.14], [4.06, 2.87, 19.14], [6.09, 2.87, 21.17], [4.06, 1.43, 21.17], [6.09, 0.0, 21.17], [4.09, 11.47, 23.19], [6.08, 4.31, 23.21], [4.05, 2.88, 23.19], [6.1, 2.88, 25.22], [4.07, 1.42, 25.19], [6.14, 11.53, 25.24], [4.04, 11.32, 27.22], [6.02, 4.34, 27.29], [3.98, 2.91, 27.09], [4.06, 5.59, 7.18], [6.09, 9.94, 7.18], [4.06, 8.42, 6.75], [6.09, 8.59, 8.88], [4.06, 7.09, 8.96], [6.08, 5.71, 9.09], [4.06, 5.7, 11.08], [6.08, 10.01, 11.09], [4.06, 8.56, 10.98], [6.09, 8.61, 13.06], [4.06, 7.17, 13.06], [6.09, 5.74, 13.06], [4.06, 5.74, 15.08], [6.09, 10.04, 15.08], [4.06, 8.61, 15.08], [6.09, 8.61, 17.11], [4.06, 7.17, 17.11], [6.09, 5.74, 17.11], [4.06, 5.74, 19.14], [6.09, 10.04, 19.14], [4.06, 8.61, 19.14], [6.09, 8.61, 21.17], [4.06, 7.17, 21.17], [6.09, 5.74, 21.17], [4.05, 5.75, 23.2], [6.09, 10.07, 23.2], [4.07, 8.61, 23.21], [6.05, 8.66, 25.34], [4.02, 7.14, 25.23], [6.07, 5.75, 25.23], [4.03, 5.69, 27.19], [6.05, 9.95, 27.08], [3.98, 8.45, 27.38], [5.27, 0.68, 46.94], [3.16, 10.24, 46.81], [7.09, 10.24, 46.66], [0.93, 0.68, 46.75], [7.24, 10.24, 44.01], [5.1, 0.68, 44.01], [1.08, 0.68, 44.01], [2.99, 10.24, 43.91], [1.11, 0.7, 41.25], [7.1, 10.23, 41.16], [3.05, 10.23, 41.16], [4.98, 0.64, 41.08], [3.08, 10.27, 38.45], [0.95, 0.67, 38.37], [5.01, 0.67, 38.37], [6.94, 10.2, 38.28], [5.04, 0.7, 35.66], [2.92, 10.23, 35.57], [6.98, 10.23, 35.57], [0.79, 0.64, 35.49], [7.01, 10.22, 32.9], [4.82, 0.62, 32.72], [0.76, 0.64, 32.74], [2.66, 10.31, 32.75], [0.6, 0.51, 29.91], [6.72, 10.1, 30.13], [2.67, 10.11, 29.97], [4.48, 0.58, 29.5], [5.27, 4.5, 46.94], [3.16, 2.59, 46.81], [7.09, 2.59, 46.66], [0.93, 4.5, 46.75], [7.24, 2.59, 44.01], [5.1, 4.5, 44.01], [1.08, 4.5, 44.01], [2.99, 2.59, 43.91], [1.11, 4.53, 41.25], [7.1, 2.58, 41.16], [3.05, 2.58, 41.16], [4.98, 4.46, 41.08], [3.08, 2.62, 38.45], [0.95, 4.49, 38.37], [5.01, 4.49, 38.37], [6.94, 2.55, 38.28], [5.04, 4.53, 35.66], [2.92, 2.58, 35.57], [6.98, 2.58, 35.57], [0.79, 4.46, 35.49], [6.99, 2.59, 32.8], [4.88, 4.5, 32.74], [0.82, 4.5, 32.68], [2.67, 2.55, 32.38], [1.04, 4.69, 29.73], [6.55, 2.58, 29.94], [2.44, 2.41, 29.68], [5.04, 4.94, 29.35], [5.27, 8.33, 46.94], [3.16, 6.42, 46.81], [7.09, 6.42, 46.66], [0.93, 8.33, 46.75], [7.24, 6.42, 44.01], [5.1, 8.33, 44.01], [1.08, 8.33, 44.01], [2.99, 6.42, 43.91], [1.11, 8.35, 41.25], [7.1, 6.41, 41.16], [3.05, 6.41, 41.16], [4.98, 8.29, 41.08], [3.08, 6.44, 38.45], [0.95, 8.32, 38.37], [5.01, 8.32, 38.37], [6.94, 6.37, 38.28], [5.04, 8.35, 35.66], [2.92, 6.41, 35.57], [6.98, 6.41, 35.57], [0.79, 8.29, 35.49], [7.05, 6.38, 32.88], [4.82, 8.31, 32.99], [0.87, 8.31, 32.86], [2.75, 6.32, 32.74], [0.93, 8.22, 30.3], [6.82, 6.74, 30.07], [2.99, 6.5, 30.01], [4.67, 8.47, 30.42]], "largest_force_eV_per_A": 0.045}, "notes_on_the_results": {"warnings": ["Alone, the slab of VFeSb has states deep in its gap, as a face that isn't fully reconstructed does. Its bare levels, the dipole and the work may therefore be far from a real surface's.", "The joined cell has next to no gap in r²SCAN, so the offsets depend on how the states there are filled."]}, "run_times": ["structure search with the learned potential PET-MAD and D3 (216 atoms): 403 s on 16 vCPUs (AMD EPYC).", "r²SCAN+rVV10 potentials and edges of a bulk crystal in our DFT code, 2 runs (3 to 4 atoms): 5 to 7 s each on 16 vCPUs (AMD EPYC, Intel Xeon).", "HSE06 band edges of a bulk crystal in our DFT code (3 atoms): 13 s on 16 vCPUs (AMD EPYC).", "HSE06 band edges of a bulk crystal in our DFT code (4 atoms): 14 s on 16 vCPUs (AMD EPYC).", "r²SCAN+rVV10 relaxation of a slab in our DFT code, 3 runs (84 to 216 atoms): 87 to 1,186 s each on 16 vCPUs (AMD EPYC).", "r²SCAN+rVV10 single point of a slab in our DFT code, 3 runs (84 to 216 atoms): 48 to 1,390 s each on 16 vCPUs (AMD EPYC, Intel Xeon)."]}